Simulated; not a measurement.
{"material": "F-43m BN(100) on P4/nmm LaSF(001)", "family": "junctions of semiconductors and insulators", "design": {"substrate": "LaSF", "film": "BN F-43m", "fit": 1}, "method": "One abrupt interface between two stoichiometric slabs in vacuum, at 0 K, with the film strained to the substrate. Indices are on the axes of each space group's standard setting. Each crystal was relaxed beforehand in r²SCAN+rVV10 in VASP. The learned potential PET-MAD ranked its faces and endings, and with D3 chose the arrangement, and but for magnetic metals and some other magnets set the film's thinning and inner displacements and each slab's far face, which DFT holds as they are. r²SCAN+rVV10 in our DFT code (PAW, 480 eV, dipole correction) relaxed up to 6 Å on each side of the interface, and the same atoms of each slab alone, for up to three pairs of endings. The values are those of the pair with the highest work of separation less the cost of its two cuts, which is the potential's less what the bare slabs gain in DFT. Band edges are those of the unstrained bulk crystals in HSE06, plus any spin–orbit shift from r²SCAN in VASP, lined up by the atoms' potentials in each slab's middle, and followed to the interface along any field there.", "check_against_measurements": {"summary": "The valence offsets were compared with published measurements on 103 pairs, whatever face was measured, and the conduction offsets on 40, many of them derived from measured gaps. They were 0.91 and 0.93 eV off (root mean square). Half of the valence offsets were within 0.38 eV, but 19 missed by over 1 eV, and the worst by 3.9 eV. Sorted afterwards, those with a face that is said to be made neutral by a partly filled plane, or with a warning of a field, did no better than predicting no change, and those with a gap of over 6 eV were about 1.2 eV off. The work and the dipole are unchecked. About a fifth of the library was added after this comparison: most of its magnets, ordered alloys and semimetals, every crystal of over 24 atoms, and those with Pr, Nd or a noble gas.", "properties": {"valence offset": {"bar": "missed, with a mean error in a change of 0.92 eV, against a bar of 0.35 and 1.76 for predicting no change", "least_change_taken_as_resolved": "0.95 eV"}, "conduction offset": {"bar": "missed, with a mean error in a change of 0.70 eV, against a bar of 0.35 and 1.42 for predicting no change", "least_change_taken_as_resolved": "0.95 eV"}}}, "known_limit": "Our DFT code often warns that a k-mesh, which is shifted off Γ, lacks the crystal's symmetry. For 107 bulk crystals with that warning, the HSE06 gaps were within 0.1 eV of VASP's. Its effect on the slabs is untested.", "warnings": ["Nothing tests how far the two crystals would react in time, or whether this interface could be grown. Other faces, endings or oxygen contents can give very different values."], "caution": "Some of these results are doubtful; see the notes after them.", "substrate": {"formula": "LaSF", "space_group": "P4/nmm", "lattice_lengths_A": [4.039, 4.039, 6.932], "face": "(001)", "cells_in_the_ending": 1, "outer_planes_before_relaxing": "S, La at 0.8 Å, F₂ at 2.4 Å", "on_the_relaxed_bare_face": "each element's outermost atom lies at a depth of 0.0 Å for S, 0.9 Å for La and 2.5 Å for F", "hse06_gap_eV": 2.35, "r2scan_rvv10_gap_without_spin_orbit_coupling_eV": 1.82, "spin_orbit_coupling_included": true, "bare_ionisation_energy_eV": 7.01, "bare_electron_affinity_eV": 4.66}, "film": {"formula": "BN", "space_group": "F-43m", "lattice_lengths_A": [3.611, 3.611, 3.611], "face": "(100)", "cells_in_the_ending": 2, "outer_planes_before_relaxing": "B, N₂ at 0.9 Å, B₂ at 1.8 Å, N₂ at 2.7 Å", "on_the_relaxed_bare_face": "each element's outermost atom lies at a depth of 0.0 Å for B and 0.4 Å for N", "note": "The lattice lengths are the unstrained crystal's, and the bare levels the strained film's.", "hse06_gap_eV": 5.79, "r2scan_rvv10_gap_without_spin_orbit_coupling_eV": 4.96, "spin_orbit_coupling_included": false, "bare_ionisation_energy_eV": 6.32, "bare_electron_affinity_eV": 0.52}, "fit": "10 cells of BN(100) on 4 of LaSF(001), with [02-1] along [100], in 65.2 Å² and 232 atoms; the film is strained by +0.1% and +0.1% in the plane and +0.0% along its normal", "values": {"valence_offset_eV": 0.67, "conduction_offset_eV": 4.11, "work_of_separation_J_per_m2": 0.64, "shortest_distance_across_A": 2.0, "interface_dipole_eV": -0.02, "alignment": "staggered (type II), with the lower conduction edge in LaSF and the higher valence edge in BN"}, "standard_errors": {}, "definitions": {"valence_offset_eV": "The film's valence edge less the substrate's.", "conduction_offset_eV": "The film's conduction edge less the substrate's.", "work_of_separation_J_per_m2": "The energy to part the interface into two relaxed slabs, with the film still strained.", "shortest_distance_across_A": "The shortest distance between an atom of the substrate and one of the film.", "interface_dipole_eV": "How far joining raises the film's levels against the substrate's, from where a common vacuum level puts them."}, "search": ["the learned potential PET-MAD, with D3's dispersion, relaxed 32 placings of 2 pairs of endings, and has a work of separation of 0.88 J/m² for this one", "LaSF ends, before relaxing and in one cell of its face, in S, La at 0.8 Å, F₂ at 2.4 Å", "BN(100) is made neutral by a partly filled outer plane, and ends, before relaxing and in 2 cells of its face, in B, N₂ at 0.9 Å, B₂ at 1.8 Å, N₂ at 2.7 Å"], "other_endings": ["in the same DFT with BN ending in N, B₂ at 0.9 Å, N₂ at 1.8 Å, B₂ at 2.7 Å, which ranks 0.50 J/m² behind: valence offset −2.14 eV, conduction offset +1.30 eV, dipole +0.98 eV and work of separation 0.19 J/m², with a bare ionisation energy of 10.13 eV for BN and N–S nearest across (its joined cell's furthest atom, of B, moved 0.40 Å; less sure, for states deep in a bare slab's gap)"], "bonding": "shortest distance across 2.00 Å (B–S, the film's atom first); contacts within 1.17 times their covalent radii and 0.7 Å of both atoms' shortest: B–S 4.6 per nm² at 2.00–2.04 Å, N–La 3.1 per nm² at 2.38–2.53 Å, B–La 3.1 per nm² at 3.04–3.21 Å", "structure": {"cell_A": [[8.077, 0.0, 0.0], [0.0, 8.077, 0.0], [0.0, 0.0, 48.0]], "symbols": "S La F F La S S La F F La S S La F F La S S La F F La S S La F F La S S La F F La S S La F F La S S La F F La S S La F F La S S La F F La S S La F F La S S La F F La S B N N B B N N B B N N B B N N B B N N B B N N B B N N B B N N B B N N B B N N B B N N B B N N B B N N B B N N B B N N B B N N B B N N B B N N B B N N B B N N B B N N B B N N B B N N B B N N B B N N B B N N B B N N B B N N B B N N B B N N B B N N B B N N B B N N B B N N B B N N B B N N B B N N B B N N B B N N B B N N B", "substrate_atoms": 72, "positions_from_the_learned_potential_A": [[2.02, 0.0, 6.85], [0.0, 2.01, 7.74], [0.01, 8.07, 9.36], [2.02, 2.02, 9.36], [2.02, 8.08, 10.97], [0.0, 2.02, 11.79], [2.02, 0.0, 13.9], [0.0, 2.02, 14.72], [0.0, 0.0, 16.31], [2.02, 2.02, 16.31], [2.02, 0.0, 17.9], [0.0, 2.02, 18.72], [2.02, 0.0, 20.83], [0.02, 2.02, 21.62], [8.06, 7.93, 23.27], [2.16, 2.02, 23.32], [1.95, 8.06, 24.82], [8.07, 1.96, 25.39], [2.02, 4.04, 6.85], [0.0, 6.05, 7.74], [0.01, 4.03, 9.36], [2.02, 6.05, 9.36], [2.02, 4.04, 10.97], [0.0, 6.06, 11.79], [2.02, 4.04, 13.9], [0.0, 6.06, 14.72], [0.0, 4.04, 16.31], [2.02, 6.06, 16.31], [2.02, 4.04, 17.9], [0.0, 6.06, 18.72], [2.02, 4.04, 20.83], [0.01, 6.03, 21.58], [0.04, 4.07, 23.22], [1.99, 6.06, 23.29], [2.05, 3.97, 25.08], [0.01, 5.89, 25.74], [6.06, 0.0, 6.85], [4.04, 2.01, 7.74], [4.04, 8.07, 9.36], [6.06, 2.02, 9.36], [6.06, 8.08, 10.97], [4.04, 2.02, 11.79], [6.06, 0.0, 13.9], [4.04, 2.02, 14.72], [4.04, 0.0, 16.31], [6.06, 2.02, 16.31], [6.06, 0.0, 17.9], [4.04, 2.02, 18.72], [6.06, 0.0, 20.83], [4.03, 2.03, 21.59], [4.03, 0.04, 23.33], [6.01, 2.01, 23.2], [6.05, 0.03, 24.77], [4.28, 2.17, 25.77], [6.06, 4.04, 6.85], [4.04, 6.05, 7.74], [4.04, 4.03, 9.36], [6.06, 6.05, 9.36], [6.06, 4.04, 10.97], [4.04, 6.06, 11.79], [6.06, 4.04, 13.9], [4.04, 6.06, 14.72], [4.04, 4.04, 16.31], [6.06, 6.06, 16.31], [6.06, 4.04, 17.9], [4.04, 6.06, 18.72], [6.06, 4.04, 20.83], [4.01, 6.06, 21.61], [4.04, 4.08, 23.33], [6.02, 6.07, 23.32], [6.14, 4.02, 24.7], [3.85, 6.18, 25.66], [2.34, 4.01, 41.15], [1.12, 0.37, 40.77], [1.94, 2.8, 40.77], [2.34, 8.05, 39.86], [3.15, 2.39, 39.86], [2.73, 1.18, 38.96], [0.33, 1.98, 38.96], [2.34, 4.01, 38.05], [1.53, 1.58, 38.05], [1.13, 0.37, 37.16], [1.93, 2.8, 37.16], [2.34, 8.05, 36.26], [3.14, 2.39, 36.26], [2.74, 1.18, 35.36], [0.32, 1.99, 35.36], [2.34, 4.01, 34.45], [1.53, 1.58, 34.45], [1.13, 0.37, 33.55], [1.93, 2.8, 33.55], [0.72, 3.2, 32.65], [3.14, 2.39, 32.65], [2.74, 1.18, 31.74], [0.32, 1.99, 31.74], [2.33, 4.02, 30.84], [1.54, 1.59, 30.84], [1.13, 0.35, 29.95], [1.93, 2.83, 29.94], [0.69, 3.26, 29.02], [3.14, 2.44, 29.02], [2.7, 1.18, 28.12], [0.3, 1.99, 28.23], [1.48, 1.59, 27.8], [3.95, 0.78, 41.15], [2.74, 5.21, 40.77], [3.55, 7.65, 40.77], [3.95, 4.81, 39.86], [4.76, 7.24, 39.86], [4.34, 6.03, 38.96], [1.95, 6.83, 38.96], [3.95, 0.78, 38.05], [3.15, 6.43, 38.05], [2.74, 5.22, 37.16], [3.55, 7.64, 37.16], [3.95, 4.81, 36.26], [4.76, 7.24, 36.26], [4.36, 6.03, 35.36], [1.93, 6.83, 35.36], [3.95, 0.78, 34.45], [3.14, 6.43, 34.45], [2.74, 5.22, 33.55], [3.55, 7.64, 33.55], [2.34, 8.05, 32.65], [4.76, 7.24, 32.65], [4.36, 6.03, 31.74], [1.93, 6.83, 31.74], [3.95, 0.78, 30.85], [3.14, 6.42, 30.84], [2.73, 5.2, 29.94], [3.55, 7.66, 29.96], [2.36, 8.0, 29.0], [4.76, 7.19, 29.09], [4.37, 6.01, 28.3], [2.06, 6.82, 28.07], [3.3, 6.39, 27.49], [7.18, 2.39, 41.15], [5.97, 6.83, 40.77], [6.78, 1.19, 40.77], [7.18, 6.43, 39.86], [7.99, 0.78, 39.86], [7.58, 7.65, 38.96], [5.18, 0.37, 38.96], [7.18, 2.39, 38.05], [6.38, 8.05, 38.05], [5.97, 6.83, 37.16], [6.78, 1.18, 37.16], [7.18, 6.43, 36.26], [7.99, 0.78, 36.26], [7.59, 7.64, 35.36], [5.16, 0.37, 35.36], [7.18, 2.39, 34.45], [6.38, 8.05, 34.45], [5.97, 6.83, 33.55], [6.78, 1.18, 33.55], [5.57, 1.58, 32.65], [7.99, 0.78, 32.65], [7.59, 7.64, 31.74], [5.16, 0.37, 31.74], [7.18, 2.4, 30.85], [6.38, 8.04, 30.86], [5.98, 6.82, 29.98], [6.77, 1.2, 29.96], [5.57, 1.62, 29.02], [7.99, 0.79, 29.09], [7.59, 7.66, 28.18], [5.17, 0.34, 28.15], [6.38, 8.03, 27.78], [0.72, 7.24, 41.15], [7.59, 3.6, 40.77], [0.32, 6.03, 40.77], [0.72, 3.2, 39.86], [1.53, 5.62, 39.86], [1.11, 4.42, 38.96], [6.79, 5.21, 38.96], [0.72, 7.24, 38.05], [7.99, 4.81, 38.05], [7.59, 3.6, 37.16], [0.32, 6.03, 37.16], [0.72, 3.2, 36.26], [1.53, 5.62, 36.26], [1.13, 4.41, 35.36], [6.78, 5.22, 35.36], [0.72, 7.24, 34.45], [7.99, 4.81, 34.45], [7.59, 3.6, 33.55], [0.32, 6.03, 33.55], [7.18, 6.43, 32.65], [1.53, 5.62, 32.65], [1.13, 4.41, 31.74], [6.78, 5.22, 31.74], [0.73, 7.23, 30.84], [8.0, 4.82, 30.84], [7.58, 3.61, 29.95], [0.34, 6.03, 29.93], [7.18, 6.39, 29.05], [1.56, 5.62, 28.95], [1.05, 4.43, 28.07], [6.8, 5.2, 28.18], [7.99, 5.02, 27.46], [5.57, 5.62, 41.15], [4.35, 1.98, 40.77], [5.17, 4.42, 40.77], [5.57, 1.58, 39.86], [6.38, 4.01, 39.86], [5.96, 2.8, 38.96], [3.56, 3.6, 38.96], [5.57, 5.62, 38.05], [4.76, 3.2, 38.05], [4.36, 1.99, 37.16], [5.16, 4.41, 37.16], [5.57, 1.58, 36.26], [6.38, 4.01, 36.26], [5.97, 2.8, 35.36], [3.55, 3.6, 35.36], [5.57, 5.62, 34.45], [4.76, 3.2, 34.45], [4.36, 1.99, 33.55], [5.16, 4.41, 33.55], [3.95, 4.81, 32.65], [6.38, 4.01, 32.65], [5.97, 2.8, 31.74], [3.55, 3.6, 31.74], [5.57, 5.61, 30.86], [4.76, 3.2, 30.85], [4.34, 1.98, 29.94], [5.17, 4.4, 29.97], [3.97, 4.79, 29.05], [6.36, 4.01, 29.01], [5.9, 2.82, 28.14], [3.57, 3.61, 28.13], [4.67, 3.01, 27.49]], "relaxed_positions_A": [[2.02, 0.0, 6.85], [0.0, 2.01, 7.74], [0.01, 8.07, 9.36], [2.02, 2.02, 9.36], [2.02, 8.08, 10.97], [0.0, 2.02, 11.79], [2.02, 0.0, 13.9], [0.0, 2.02, 14.72], [0.0, 0.0, 16.31], [2.02, 2.02, 16.31], [2.02, 0.0, 17.9], [0.0, 2.02, 18.72], [2.02, 0.0, 20.83], [0.04, 2.03, 21.7], [7.99, 7.92, 23.3], [2.12, 1.88, 23.2], [1.95, 8.05, 24.68], [8.09, 1.94, 25.45], [2.02, 4.04, 6.85], [0.0, 6.05, 7.74], [0.01, 4.03, 9.36], [2.02, 6.05, 9.36], [2.02, 4.04, 10.97], [0.0, 6.06, 11.79], [2.02, 4.04, 13.9], [0.0, 6.06, 14.72], [0.0, 4.04, 16.31], [2.02, 6.06, 16.31], [2.02, 4.04, 17.9], [0.0, 6.06, 18.72], [2.02, 4.04, 20.83], [0.01, 6.03, 21.61], [-0.11, 4.08, 23.14], [2.0, 6.19, 23.18], [2.09, 3.89, 26.3], [-0.02, 5.87, 25.9], [6.06, 0.0, 6.85], [4.04, 2.01, 7.74], [4.04, 8.07, 9.36], [6.06, 2.02, 9.36], [6.06, 8.08, 10.97], [4.04, 2.02, 11.79], [6.06, 0.0, 13.9], [4.04, 2.02, 14.72], [4.04, 0.0, 16.31], [6.06, 2.02, 16.31], [6.06, 0.0, 17.9], [4.04, 2.02, 18.72], [6.06, 0.0, 20.83], [4.03, 2.05, 21.64], [4.09, 0.04, 23.39], [6.0, 1.95, 23.26], [6.06, 0.02, 24.89], [4.35, 2.17, 25.95], [6.06, 4.04, 6.85], [4.04, 6.05, 7.74], [4.04, 4.03, 9.36], [6.06, 6.05, 9.36], [6.06, 4.04, 10.97], [4.04, 6.06, 11.79], [6.06, 4.04, 13.9], [4.04, 6.06, 14.72], [4.04, 4.04, 16.31], [6.06, 6.06, 16.31], [6.06, 4.04, 17.9], [4.04, 6.06, 18.72], [6.06, 4.04, 20.83], [4.01, 6.04, 21.67], [4.18, 4.06, 23.24], [6.01, 6.12, 23.39], [6.14, 4.02, 24.67], [3.79, 6.22, 25.83], [2.32, 4.05, 41.44], [1.11, 0.41, 41.06], [1.92, 2.85, 41.06], [2.32, 8.09, 40.15], [3.13, 2.44, 40.15], [2.71, 1.23, 39.25], [0.31, 2.03, 39.25], [2.32, 4.05, 38.34], [1.51, 1.63, 38.34], [1.11, 0.42, 37.45], [1.91, 2.84, 37.45], [2.32, 8.09, 36.55], [3.13, 2.44, 36.55], [2.72, 1.23, 35.64], [0.3, 2.03, 35.64], [2.32, 4.05, 34.74], [1.51, 1.63, 34.74], [1.11, 0.42, 33.84], [1.91, 2.84, 33.84], [0.7, 3.24, 32.94], [3.13, 2.44, 32.94], [2.72, 1.23, 32.03], [0.3, 2.03, 32.03], [2.32, 4.06, 31.13], [1.51, 1.63, 31.13], [1.11, 0.39, 30.23], [1.92, 2.87, 30.21], [0.67, 3.28, 29.32], [3.13, 2.46, 29.31], [2.7, 1.22, 28.4], [0.3, 2.04, 28.47], [1.45, 1.53, 28.09], [3.93, 0.82, 41.44], [2.72, 5.26, 41.06], [3.53, 7.7, 41.06], [3.94, 4.86, 40.15], [4.74, 7.28, 40.15], [4.33, 6.08, 39.25], [1.93, 6.88, 39.25], [3.94, 0.82, 38.34], [3.13, 6.48, 38.34], [2.72, 5.26, 37.45], [3.53, 7.69, 37.45], [3.93, 4.86, 36.55], [4.74, 7.28, 36.55], [4.34, 6.07, 35.64], [1.91, 6.88, 35.64], [3.93, 0.82, 34.74], [3.13, 6.48, 34.74], [2.72, 5.26, 33.84], [3.53, 7.69, 33.84], [2.32, 8.09, 32.94], [4.74, 7.28, 32.94], [4.34, 6.07, 32.03], [1.91, 6.88, 32.03], [3.93, 0.83, 31.13], [3.12, 6.47, 31.13], [2.71, 5.24, 30.22], [3.53, 7.7, 30.24], [2.34, 8.04, 29.3], [4.74, 7.24, 29.36], [4.35, 6.08, 28.52], [2.02, 6.86, 28.34], [3.27, 6.49, 27.79], [7.16, 2.44, 41.44], [5.95, 6.87, 41.06], [6.77, 1.23, 41.06], [7.17, 6.48, 40.15], [7.97, 0.82, 40.15], [7.56, 7.69, 39.25], [5.16, 0.41, 39.25], [7.17, 2.44, 38.34], [6.36, 8.09, 38.34], [5.95, 6.88, 37.45], [6.76, 1.23, 37.45], [7.16, 6.48, 36.55], [7.97, 0.82, 36.55], [7.57, 7.69, 35.64], [5.15, 0.42, 35.64], [7.16, 2.44, 34.74], [6.36, 8.09, 34.74], [5.95, 6.88, 33.84], [6.76, 1.23, 33.84], [5.55, 1.63, 32.94], [7.97, 0.82, 32.94], [7.57, 7.69, 32.03], [5.15, 0.42, 32.03], [7.17, 2.45, 31.13], [6.36, 8.09, 31.14], [5.96, 6.87, 30.26], [6.76, 1.24, 30.24], [5.56, 1.66, 29.3], [7.97, 0.82, 29.36], [7.57, 7.69, 28.44], [5.15, 0.4, 28.42], [6.36, 8.08, 28.08], [0.7, 7.29, 41.44], [7.57, 3.64, 41.06], [0.3, 6.08, 41.06], [0.7, 3.24, 40.15], [1.51, 5.67, 40.15], [1.1, 4.46, 39.25], [6.77, 5.26, 39.25], [0.7, 7.28, 38.34], [7.97, 4.86, 38.34], [7.57, 3.65, 37.45], [0.3, 6.07, 37.45], [0.7, 3.24, 36.55], [1.51, 5.67, 36.55], [1.11, 4.46, 35.64], [6.76, 5.26, 35.64], [0.7, 7.28, 34.74], [7.97, 4.86, 34.74], [7.57, 3.65, 33.84], [0.3, 6.07, 33.84], [7.16, 6.48, 32.94], [1.51, 5.67, 32.94], [1.11, 4.46, 32.03], [6.76, 5.26, 32.03], [0.71, 7.28, 31.14], [7.98, 4.86, 31.12], [7.56, 3.65, 30.23], [0.32, 6.08, 30.21], [7.15, 6.45, 29.34], [1.54, 5.69, 29.27], [1.02, 4.48, 28.34], [6.77, 5.26, 28.45], [7.93, 5.08, 27.74], [5.55, 5.67, 41.44], [4.34, 2.03, 41.06], [5.15, 4.46, 41.06], [5.55, 1.63, 40.15], [6.36, 4.05, 40.15], [5.94, 2.84, 39.25], [3.54, 3.64, 39.25], [5.55, 5.67, 38.34], [4.74, 3.24, 38.34], [4.34, 2.03, 37.45], [5.15, 4.46, 37.45], [5.55, 1.63, 36.55], [6.36, 4.05, 36.55], [5.95, 2.84, 35.64], [3.53, 3.65, 35.64], [5.55, 5.67, 34.74], [4.74, 3.24, 34.74], [4.34, 2.03, 33.84], [5.15, 4.46, 33.84], [3.93, 4.86, 32.94], [6.36, 4.05, 32.94], [5.95, 2.84, 32.03], [3.53, 3.65, 32.03], [5.55, 5.66, 31.14], [4.74, 3.25, 31.13], [4.33, 2.03, 30.21], [5.14, 4.46, 30.24], [3.96, 4.86, 29.32], [6.34, 4.06, 29.3], [5.91, 2.87, 28.41], [3.56, 3.65, 28.34], [4.71, 3.05, 27.75]], "largest_force_eV_per_A": 0.161}, "notes_on_the_results": {"warnings": ["BN's bare levels, and so the dipole, are those of its partly filled plane, and may be far from a real surface's. So may the line-up, where the crystals hardly bond.", "The joined cell has rearranged, moving an atom of La in LaSF by 1.5 Å, and another search could end elsewhere.", "The crystals have begun to react or mix, and the values include that. These atoms have lost at least half of their shortest bonds to their own crystal, and are bonded to the other: 1 La of LaSF (from F to N)."]}, "run_times": ["structure search with the learned potential PET-MAD and D3 (232 atoms): 1,243 s on 16 vCPUs (AMD EPYC).", "r²SCAN+rVV10 potentials and edges of a bulk crystal in our DFT code, 2 runs (2 to 6 atoms): 5 to 9 s each on 16 vCPUs (AMD EPYC, Intel Xeon).", "HSE06 band edges of a bulk crystal in our DFT code, 2 runs (2 to 6 atoms): 6 to 19 s each on 16 vCPUs (AMD EPYC, Intel Xeon).", "r²SCAN+rVV10 relaxation of a slab in our DFT code, 8 runs (72 to 232 atoms): 26 to 1,445 s each on 16 vCPUs (AMD EPYC, Intel Xeon).", "r²SCAN+rVV10 single point of a slab in our DFT code, 5 runs (72 to 232 atoms): 25 to 374 s each on 16 vCPUs (AMD EPYC)."]}